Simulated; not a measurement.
{"formula": "RaGdF5", "space_group": "C2/c", "property": "Bader charges", "method": {"name": "r²SCAN, with Bader's analysis of the density", "program": "our DFT code", "known_error": "In our tests on over 100 crystals, our DFT code's and VASP's mean charges of an element differed by 0.01 e in the median, and by about 0.3 e at most, in perchlorates, where our DFT code's match a calculation with all the electrons."}, "notes": ["A Bader charge is not an oxidation state: in a salt it's usually smaller, and in an alloy it also counts how the atoms share the space.", "Our own script averages the atoms' charges, and gives any maximum of the density on a bond between two like atoms of a non-metal or metalloid to those atoms.", "The values leave out spin–orbit coupling.", "The remaining notes are on the crystal's structure and ground state.", "Nearly all the compounds of Ra from which the hull is built are copies of like elements' compounds, so a missing competing phase is likelier than usual.", "The gap of a halide in r²SCAN is typically 25 to 35% too narrow, by our tests.", "With spin–orbit coupling a gap in r²SCAN is usually too narrow, so it needn't be nearer the real one than the gap without.", "r²SCAN can choose the wrong magnetic order, or give one to a crystal that really has none."], "caution": "The crystal's structure or ground state is in some doubt; see the notes after the results.", "values": {"mean_charges_e": {"Ra": 1.78, "Gd": 2.35, "F": -0.83}, "mean_basin_volumes_Å3": {"Ra": 26.8, "Gd": 13.7, "F": 14.5}}, "structure": {"cell": {"a": 4.522, "b": 16.578, "c": 6.032, "beta": 92.45}, "sites": [["Ra", "4e", 0, 0.172, 0.25], ["Gd", "4e", 0, 0.4268, 0.25], ["F", "4e", 0, 0.8833, 0.25], ["F", "8f", 0.0118, 0.3173, 0.0138], ["F", "8f", 0.2247, 0.4659, 0.5909]], "relaxed_in": "r²SCAN", "starting_structure": "a guess, made by putting other elements into another crystal's structure, with its cell estimated from like compounds, by learned potentials and a fit to DFT's volumes"}, "ground_state": {"method": "r²SCAN", "program": "our DFT code", "energy_above_hull_meV_per_atom": 0, "magnetic_order": "ferromagnetic", "kind_of_order_is_decided_in_this_method": false}, "notes_on_the_results": {"notes": ["The remaining notes are on the crystal's structure and ground state.", "The magnetic order is undecided, since the lowest states are too close to rank with confidence.", "The gap depends on the order: in r²SCAN and on the same k-points, another state, with opposed spins and no net moment, has a gap that is 0.08 eV wider."]}, "run_times": {"this_property": ["Our DFT code, r²SCAN single point with Bader charges (14 atoms, 162 k-points, spin-polarised): 61 s on 16 vCPUs (Intel Xeon)."]}}